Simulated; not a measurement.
{"formula": "Li2AgP4O12", "space_group": "P-1", "property": "orbital make-up of the electronic states", "method": {"name": "r²SCAN, with Löwdin's projections of the states", "program": "our DFT code", "known_error": "In our tests on 61 crystals, our DFT code and VASP agreed within 0.05 eV on a centre and 1 point on a share nine times in ten, but another choice of orbitals often changes a share by 10 to 60% of itself, and typically moves a centre by 0.1 eV, or by 0.3 for an early metal's d and 0.7 for a metal's p."}, "notes": ["Our DFT code projects the states on free atoms' orbitals, made orthogonal by Löwdin's method, and our own script averages over energy, so counts and shares are approximate.", "A shell's centre is the mean energy of the middle 80% of its filled states, over all its element's atoms, and its marks are the means around their 10% and 90% points. Its count includes its share of the bonds, so a formally empty shell has one too.", "Energies are from the valence-band top, and states are counted down to −12 eV. A shell may have gaps between its marks, so its centre is a mean and needn't be a level. Weight in a distant band can pull a mark far out, and the centre too.", "The shares of the highest filled and the lowest empty state are means over any states that are degenerate with them. Those within 0.3 eV can differ, since a flatter band nearby can outweigh that state.", "The rest of the states lies in shells that aren't named, such as most elements' outer s, or in no orbital, as between the atoms. Most metals' empty p shells aren't projected on, so their neighbours' counts and shares take in part of that weight.", "The remaining notes are on the crystal's structure and ground state.", "r²SCAN can choose the wrong magnetic order, or give one to a crystal that really has none."], "caution": "Some of these results are doubtful; see the notes after them.", "structure": {"cell": {"a": 5.177, "b": 7.131, "c": 7.178, "alpha": 107.04, "beta": 94.04, "gamma": 108.88}, "sites": [["Li", "2i", 0.3449, 0.2833, 0.44], ["Ag", "1a", 0, 0, 0], ["P", "2i", 0.1418, 0.5805, 0.7734], ["P", "2i", 0.335, 0.7898, 0.2039], ["O", "2i", 0.0406, 0.6499, 0.2327], ["O", "2i", 0.0406, 0.2898, 0.2157], ["O", "2i", 0.304, 0.9953, 0.2086], ["O", "2i", 0.3024, 0.5571, 0.612], ["O", "2i", 0.3523, 0.6677, 0.9805], ["O", "2i", 0.4276, 0.1963, 0.6617]], "relaxed_in": "r²SCAN", "starting_structure": "a guess, made by putting other elements into another crystal's structure, and relaxing or resizing it with learned potentials"}, "values": {"filled_shells": {"Ag 4d": {"electrons_per_atom": 9.4, "centre_eV": -3.01, "lower_mark_eV": -5.5, "upper_mark_eV": -1.3}, "P 3p": {"electrons_per_atom": 1.1, "centre_eV": -6.48, "lower_mark_eV": -10.9, "upper_mark_eV": -2.4}, "O 2p": {"electrons_per_atom": 5.0, "centre_eV": -3.65, "lower_mark_eV": -8.0, "upper_mark_eV": -1.3}}, "shares_within_0.3_eV_of_the_valence_band_top_percent": {"O 2p": 59, "Ag 4d": 35, "P 3p": 1, "the rest": 5}, "shares_within_0.3_eV_of_the_conduction_band_bottom_percent": {"Ag 4d": 49, "O 2p": 44, "P 3p": 2, "the rest": 6}, "shares_of_the_highest_filled_state_percent": {"O 2p": 60, "Ag 4d": 34, "P 3p": 1, "the rest": 4}, "shares_of_the_lowest_empty_state_percent": {"Ag 4d": 50, "O 2p": 43, "P 3p": 2, "the rest": 6}}, "ground_state": {"method": "r²SCAN", "program": "our DFT code", "energy_above_hull_meV_per_atom": 0, "magnetic_order": "antiferromagnetic"}, "notes_on_the_results": {"notes": ["What a shell has below the lowest energy that is counted, as in the 2s bands of N, O and F, is left out, so its count can be short. That limit may run through a band here, so the marks and centres of P 3p may depend on it.", "The remaining notes are on the crystal's structure and ground state.", "Without a U, the gap in r²SCAN of a compound with moments on an open d shell can be several times too narrow."]}, "run_times": {"this_property": ["Our DFT code, r²SCAN single point with density of states (38 atoms, 60 k-points, 440-point k-mesh for the density of states, spin-polarised): 85 s on 16 vCPUs (AMD EPYC)."]}}